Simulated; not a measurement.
{"formula": "LaYB12", "space_group": "Fm-3m", "property": "plasma frequency and Fermi velocity", "method": {"name": "r²SCAN", "program": "The DFT code and BoltzTraP2 26.3.1", "known_error": "In our tests on 28 metals, its plasma frequencies missed the measured ones by 13% in the median and were mostly too high, most of all in the magnets Fe and FeSn, at 1.7 and 2.6 times the measured."}, "notes": ["BoltzTraP2 interpolated the bands from 328 irreducible k-points. The sums over the Fermi surface are at 300 K, without spin–orbit coupling. The plasma frequency is Drude's, unscreened. All electrons are taken to have one mean free path λ, which isn't calculated. Correlations that make electrons heavier are left out."], "values": {"plasma_frequency_eV": 5.83, "rms_fermi_velocity_1e5_m_per_s": 10.5, "resistivity_times_mean_free_path_1e-16_ohm_m2": 15.7}, "structure": {"cell": {"a": 8.244}, "sites": [["La", "4a", 0, 0, 0], ["Y", "4b", 0.5, 0.5, 0.5], ["B", "48g", 0.0997, 0.25, 0.25]], "relaxed_in": "r²SCAN", "starting_structure": "a guess, made by putting other elements into another crystal's structure, and relaxing or resizing it with learned potentials"}, "ground_state": {"method": "r²SCAN", "program": "dft", "energy_above_hull_meV_per_atom": 10, "magnetic_order": "none"}, "notes_on_the_results": {"notes": ["On their own k-mesh, these sums have 0.12 states per eV and atom at the Fermi level."]}, "run_times": {"this_property": ["r²SCAN single point with band energies, 2 runs (14 atoms, 7×7×7 k-mesh): 7 s (bands at 29 k-points) and 11 s (bands at 56 k-points) on 4 vCPUs (AMD EPYC).", "r²SCAN single point with band energies, 5 runs (14 atoms, 7×7×7 k-mesh): from 5 s (bands at 145 k-points) to 9 s (bands at 320 k-points) on 16 vCPUs (AMD EPYC), summing to 35 s.", "BoltzTraP2, band interpolation and Boltzmann transport, 4 runs (14 atoms, 3 bands): from 8 s (29 irreducible k-points) to 12 s (328 irreducible k-points) on 4 vCPUs (AMD EPYC), summing to 36 s.", "Together these used 13 vCPU-minutes."]}}